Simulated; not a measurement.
{"film": "amorphous In–Ga oxide (In:Ga = 1:2)", "defect": "an added N₂ molecule", "series": "N₂ molecules in amorphous In–Ga oxide (In:Ga = 1:2), from site to site", "method": "Plane-wave PAW DFT in our DFT code, at the one k-point (¼, ¼, ¼) and at the film's own fixed lattice. r²SCAN found the structures, with the middle of a smooth cutoff at 330 eV in the searches and then at 540 eV. HSE06, DD-PBE0 and HISS are single points at those structures, at 510 eV. DD-PBE0 has 1/ε∞ = 0.284 of exact exchange, by the film's calculated ε∞, and HISS is a double range-separated hybrid. An even number of electrons was relaxed without spin, and then tested for a lower magnetic state in r²SCAN, but not in the hybrids. \"HSE06, relaxed\" is no single point, but has each structure converged again in HSE06. At each charge DFT relaxed starting structures about the site. Where a first round of those gave a form of the wanted sort, with an even number of electrons, a learned potential proposed more. The lowest form of that sort was taken, which needn't be the lowest in the cell. Where hops were searched, it then settled, step by step, into any lower minimum that it reaches with its charge kept, either over less than 0.2 eV or, if that minimum is no hop away, by a way no higher than its lowest hop. The film wasn't annealed about it. Only whole, neutral N₂ was searched. The first starts lay within about 3.5 Å of the chosen O, and were followed wherever they relaxed to. No dispersion correction was added, which would lower a molecule's energy in the film. Its turning and rattling are treated as harmonic vibrations, which is crude in a wide void. A hop moves the defect by over 1.5 Å, or changes which anions are bonded to each other. It keeps its charge all the way, and in r²SCAN has a barrier back of at least 0.15 eV. Ways on which the charge leaves for a band weren't aimed at, and don't count. A hop may only cross the void that it's in, and leaving that can take several times as much, so the lowest doesn't show how mobile it is. It starts beside its cell's widest void, so the barriers to leaving that are probably higher than those between narrower places. A hop's barrier is r²SCAN's highest saddle over the start, with no zero-point energy or correction for images. Where it has several, those within 0.1 eV of that one were tested too, and some lower ones, as where its prefactor is large. Its rate adds the waiting time over any of them that lengthens the wait by a quarter or more in some method. An untested one may still be the slowest. A rate is along that one way, and counts no time in any minimum but the start. A hop's end may fall further. A single hop may be undone, so these aren't the activation energies of diffusion. Climbing-image nudged elastic bands (NEBs) ran towards the likeliest neighbouring minima. A saddle was sought at each hump, and any that converged was relaxed down both sides, until saddles, or NEBs with no hump, joined the two ends, or a few rounds had run. The lowest hops found are given, with each sort of end in turn. Rates are from harmonic transition-state theory with quantum modes and no thermal expansion, times Skodje and Truhlar's tunnelling factor for a parabolic barrier. A prefactor is one saddle's rate divided by exp(−barrier/kT), so it includes the zero-point energy, which the barrier leaves out. Every method's rate has r²SCAN's prefactor, in which any other mode within 15 cm⁻¹ of zero counts as 15. The modes are the whole cell's, at the lower cutoff. Structures and charges are r²SCAN's. A way that was still unjoined after a few rounds of NEBs was dropped, unless those put it under every joined hop, in which case more were run. In, Ga and Zn count as bonded to O, F or N within 2.65, 2.35 and 2.5 Å, and to Cl within 0.35 more. Two anions are bonded within 2.1 Å, or 2.3 with Cl. A metal's count of O leaves out an added O₂. Its bond to O is broken or made if it passes that length by 0.15 Å on both sides.", "film's_making": "The film is modelled by 8 cubic, periodic and stoichiometric cells of 180 atoms, with no surface and no hydrogen of their own. A learned potential cooled each from a melt, at 10 K/ps from 1,900 to 700 K, at no pressure. r²SCAN relaxed the cells to zero pressure, though a cube keeps a shear stress of about 1 GPa, and aged them: it put a vacancy (neutral, and +2) or a proton at each O, or a hydride beside each metal atom, relaxed, undid that and relaxed again, and kept any form that was over 0.04 eV lower with no O–O or metal–metal bond. A wider search can still find lower ones. A sputtered or ALD film isn't made so, and its structure may differ.", "known_errors": "At 14 sites of seven such defects in two compositions, r²SCAN's search was repeated with about twice the starts and paths. Two, of F and Cl in an O's place, found lower starts and hadn't ended. Of the others' 14 lowest barriers, eight stayed within 0.05 eV, and six fell, by 3 to 23%, so a lower hop is often missed. Converged again in cells four times as large, in r²SCAN at the lower cutoff, 13 barriers moved by 0.06 eV (root mean square; 4% of their mean), and one of them by about 20%. Another, which moves 26 atoms, didn't converge there. At the same structures, 94 r²SCAN barriers, none of them O₂'s, differed in VASP by 0.05 eV (root mean square; 4% of their mean), and the oxide ion's by 9%. Against the RPA at the same structures, 131 barriers of F, Cl, N₂ and the oxide ion differed by 8% in r²SCAN, 4% in HSE06, 5% in DD-PBE0 and 14% in HISS (root mean squares, over their mean of 1.3 eV). These defects' prefactors weren't tested, and nor was the harmonic approximation.", "lab_check": "We know of no measured barrier or rate that is surely this defect's, so these values are unchecked.", "cell": {"atoms": "In24 Ga48 O108", "side_Å": 13.07, "film's_density_g/cm³": 5.82}, "site": "cell 6, site 82, an O that was chosen beside its cell's widest void", "charges": [{"charge": "0", "start": {"it_is": "an N₂ molecule", "bonds": ["N–N at 1.102 Å"], "its_anions": [{"atom": "N", "its_metals_(and_how_many_O_each_has)": "none", "Bader_charge_e": -0.13}, {"atom": "N", "its_metals_(and_how_many_O_each_has)": "none", "Bader_charge_e": -0.04}]}, "search": "12 relaxations at neighbouring places, 20 NEBs and 15 saddles, some of which may be the same", "hops": "None is given.", "barriers_of_the_other_hops_that_were_found,_in_r²SCAN_at_the_lower_cutoff_eV": [2.48]}], "note_on_the_runs": "A run of rough relaxations has up to four, with the time of all and the steps of the longest.", "run_times": ["rough r²SCAN relaxations of a search, in our DFT code, 3 runs (182 atoms): 776 to 890 s each on 4 vCPUs (AMD EPYC, AMD EPYC 9755).", "rough r²SCAN bands, with their saddles and descents, in our DFT code, 20 runs (182 atoms): 256 to 8,734 s each on 4 vCPUs (AMD EPYC, AMD EPYC 9755, Intel Xeon).", "r²SCAN relaxation and single point, in our DFT code (182 atoms): 686 s on 8 vCPUs (Intel Xeon).", "single points in HSE06, DD-PBE0, HISS, with the search for lower states, in our DFT code (182 atoms): 79 s on one H100.", "HSE06 relaxation and single point, in our DFT code (182 atoms): 36 s on one H100.", "the whole cell's rough r²SCAN force constants, by finite differences, in our DFT code, 2 runs (182 atoms): 255 to 263 s each on one H100."]}